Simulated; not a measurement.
{"reaction": "SiH(CH3)3 + SiH3N(CH3)2 → SiH(CH3)2(N(CH3)2) + SiH3CH3", "what": "Exchange of ligands in the gas: CH3 on Si changes places with N(CH3)2 on the Si of SiH3N(CH3)2.", "about": "One reaction of two uncharged molecules in the gas. The first is a precursor for atomic layer or chemical vapour deposition, a fragment of one or the product of its earlier exchanges, and the other a co-reactant, etchant, by-product or radical that it may meet. Such reactions run where doses overlap, and are only analogues of those on a surface. The reaction was listed by rule, so the same pair may react faster in another way, and its molecules may never have been made. Each is taken as a monomer, though some, such as BH3 and many of Al's, dimerise. Formulas show which atoms are joined, and no multiple bonds.", "method": {"program": "PySCF 2.15.1, in Gaussian basis sets with density fitting. Elements beyond Kr have scalar-relativistic core potentials, and lighter ones no relativity.", "search": "The learned potential OrbMol-v2 searched each molecule's shapes, conformers and spins. It sought the path from random guesses with the bonds half made, and by drawing the free molecules together, and followed each saddle down on both sides. Isomers of one complex are taken to interconvert freely.", "structures": "The lowest few forms of each molecule and the lowest path's saddles were relaxed in ωB97X-D3(BJ), in def2-TZVP with def2-SVP on C and H. So were that path's intermediates, and the reactants' complex and the deepest one where the potential binds them by over 34 kJ/mol, in one whole spin. That functional also gave the harmonic vibrations (by finite differences), the dipoles, the Mayer bond orders and the Hirshfeld charges, whose free atoms are spherical, spin-restricted Hartree–Fock ones.", "energies": "Single points on those structures in def2-TZVPD, with no counterpoise correction. ωB97M-V is the main method, and each molecule has the spin that is lowest in it. Open shells are unrestricted, and so is a singlet saddle, pair's complex or molecule with a partly filled d shell, where ωB97X-D3(BJ) finds that lower. Those states were tested for stability only in that functional, from which the others start. The d⁰ molecules of Cr, Ru and Os were tested too, unless a doubt says otherwise, but are taken as open shells only where all four functionals prefer that by 8 kJ/mol or more, since exact exchange favours it. Other singlet molecules are restricted and untested. r²SCAN has no exact exchange, and usually puts barriers too low. Spin–orbit coupling is left out, but for the levels of free O, OH and halogen atoms, which are from separate first-order PBE0 runs in our DFT code.", "CCSD(T)": "On restricted Hartree–Fock orbitals with a frozen core, in def2-TZVPP, plus MP2's change on going to def2-QZVPP. It isn't extrapolated to a complete basis. Transition metals' outer s and p shells, and the d shells of Ga to Br and In to I, are correlated in these valence bases with no counterpoise correction, which overbinds their saddles and complexes (by up to 26 kJ/mol, or 39%, in a few tests in MP2).", "thermal_terms": "Ideal gases at 1 bar, of rigid rotors with unscaled harmonic vibrations, each in one conformer. The entropy of modes under about 100 cm⁻¹ is damped by Grimme's formula. All the methods share these terms.", "rates": "Transition-state theory from the free reactants over each saddle, with Eckart's tunnelling. That is in series with their meeting, as hard spheres 5 Å across, and with the products' parting, by detailed balance with such a meeting (or for a single product, with its falling apart at kT/h). They're forward rates, in the limit of high pressure, with any complex in a steady state. An error of 10 kJ/mol changes one eightfold at 300 °C. The shared entropies' error can be tenfold too, and isn't in the spread."}, "known_errors": ["Against measurements on small molecules, ωB97M-V missed three of our five marks. Its reaction enthalpies are off by 7 kJ/mol on average (8%) in 27 cases with no transition metal, which passed, and by 20 (24%) in 14 with one, which missed. Its 16 rates of abstraction are off threefold on average, which passed. Its 12 other rates are off twentyfold, and their changes between like cases by 106%, which missed. The worst are its only two of transition metals: Ti(NMe2)4 with NH3 is ten million times too slow, for no known reason, and Fe(CO)4 with H2, which changes spin, 20,000 times too fast. Its 20 activation energies are off by 7 kJ/mol (42%), which missed. In that order CCSD(T), which lacks that Ti case, is off by 6%, 16%, elevenfold, eightfold and 21%. Four more cases have no calculated rate. Nearly all the rates are of silanes and germanes, and none is of Mo, W, Ru, Rh or Ir, nor of an exchange between centres, a silylation, an addition to an oxo or a transfer of O.", "In 47 random cases with a rate, most of them small, a separate search from other random starts gave one over ten times higher in 1 (2%), by 300,000 times, and over ten times lower in 2.", "DFT refines only the potential's lowest saddle for a stage, unless that fails. "], "molecules": {"SiH(CH3)3": {"spin": "singlet", "reacting_bonds": ["Si–C 1.87 Å, order 1.11"], "charges_e": ["Si +0.36"], "dipole_D": 0.64, "symmetry_number": 3}, "SiH3N(CH3)2": {"spin": "singlet", "reacting_bonds": ["Si–N 1.72 Å, order 1.11"], "charges_e": ["Si +0.34"], "dipole_D": 1.06, "symmetry_number": 1}, "SiH(CH3)2(N(CH3)2)": {"spin": "singlet", "reacting_bonds": ["Si–N 1.73 Å, order 1.09"], "charges_e": ["Si +0.39"], "dipole_D": 0.85, "symmetry_number": 1}, "SiH3CH3": {"spin": "singlet", "reacting_bonds": ["Si–C 1.87 Å, order 1.10"], "charges_e": ["Si +0.31"], "dipole_D": 0.83, "symmetry_number": 3}}, "reaction_enthalpy_at_298_K_kJ_mol": {"ωB97M-V": -6.4, "PW6B95-D3(BJ)": -5.7, "PBE0-D3(BJ)": -6.0, "r²SCAN-D4": -6.2, "CCSD(T)": -6.3, "range": "0.7 kJ/mol, of values near zero", "signs": "agree"}, "of_which_zero_point_kJ_mol": -0.8, "reaction_entropy_at_298_K_J_mol_K": -1.3, "ωB97M-V_reaction_free_energy_at_1_bar_kJ_mol": {"100 °C": -5.6, "200 °C": -5.0, "300 °C": -4.3, "400 °C": -3.5}, "paths": [{"whole_spin": "singlet", "tries": 128, "path": "The lowest found. A lower one may exist.", "stages": [{"saddle_between": "the reactants' complex and the products' complex, by descents on the potential, whose saddle is like this one", "imaginary_mode_cm-1": "266i", "enthalpy_over_the_free_reactants_at_298_K_kJ_mol": {"ωB97M-V": 182.7, "PW6B95-D3(BJ)": 182.0, "PBE0-D3(BJ)": 181.2, "r²SCAN-D4": 185.4, "CCSD(T)": 186.7, "range": "5.5 kJ/mol, 3% of their mean size", "signs": "agree"}, "of_which_zero_point_kJ_mol": 12.7, "entropy_at_298_K_J_mol_K": -206.5, "parting": ["Si–C 2.31 Å, order 0.47", "Si–N 1.85 Å, order 0.73"], "forming": ["Si–N 1.89 Å, order 0.70", "Si–C 2.32 Å, order 0.48"], "charge_on_the_first_reactants_atoms_e": -0.15, "structure_Å": "C 0.00 0.00 0.00; H -0.49 -0.41 -0.90; H -0.79 0.50 0.58; H 0.27 -0.91 0.57; Si 0.93 1.35 -1.64; H 1.57 2.39 -2.56; C 1.73 -0.15 -2.42; H 2.82 -0.04 -2.41; H 1.47 -1.12 -1.97; H 1.43 -0.16 -3.49; C -0.83 1.91 -2.00; H -1.65 1.41 -1.48; H -0.97 1.78 -3.09; H -0.90 3.00 -1.83; C 1.07 3.16 0.43; H 0.95 3.99 -0.28; H 0.09 2.76 0.70; H 1.58 3.53 1.34; N 1.89 2.09 -0.19; C 3.21 2.63 -0.57; H 3.73 3.01 0.33; H 3.82 1.82 -1.01; H 3.09 3.43 -1.31; Si 1.99 0.67 0.99; H 1.07 0.59 2.16; H 3.19 1.27 1.70; H 2.61 -0.54 0.40"}]}], "rates": {"°C": [100, 200, 300, 400], "log10_rate_constant_cm3_per_molecule_and_s": {"ωB97M-V": [-42.8, -37.2, -33.6, -31.0], "PW6B95-D3(BJ)": [-42.7, -37.2, -33.5, -30.9], "PBE0-D3(BJ)": [-42.6, -37.1, -33.5, -30.9], "r²SCAN-D4": [-43.2, -37.5, -33.8, -31.2], "CCSD(T)": [-43.4, -37.7, -34.0, -31.3], "range": [0.8, 0.6, 0.5, 0.4]}, "ωB97M-V_log10_chance_per_collision": [-33.3, -27.8, -24.2, -21.7], "ωB97M-V_limited_at_300_°C_by": "a saddle", "ωB97M-V_tunnelling_factor_at_the_highest_saddle": [1.0, 1.0, 1.0, 1.0]}, "run_times": ["search over shapes, conformers and spins, with the learned potential OrbMol-v2, 4 runs (8 to 19 atoms): 14 to 49 s each on 4 vCPUs (AMD EPYC, Intel Xeon).", "ωB97X-D3(BJ) relaxations and vibrations, and single points in four functionals, in PySCF, 3 runs (8 to 14 atoms): 72 to 245 s each on 4 vCPUs (AMD EPYC).", "ωB97X-D3(BJ) relaxations and vibrations, and single points in four functionals, in PySCF (19 atoms): 431 s on 8 vCPUs (AMD EPYC).", "search for a reaction's path, with the learned potential OrbMol-v2, 2 runs (27 atoms): 942 to 1,135 s each on 16 vCPUs (AMD EPYC).", "ωB97X-D3(BJ) saddle search and vibrations, and single points in four functionals, in PySCF (27 atoms): 2,003 s on 8 vCPUs (Intel Xeon).", "CCSD(T) in a triple-zeta basis, and MP2 in that and a quadruple-zeta one, in PySCF (27 atoms): 4,363 s on 32 vCPUs (AMD EPYC).", "CCSD(T) in a triple-zeta basis, and MP2 in that and a quadruple-zeta one, in PySCF, 2 runs (13 to 14 atoms): 349 to 525 s each on 8 vCPUs (AMD EPYC, Intel Xeon).", "CCSD(T) in a triple-zeta basis, and MP2 in that and a quadruple-zeta one, in PySCF (19 atoms): 1,846 s on 16 vCPUs (Intel Xeon).", "CCSD(T) in a triple-zeta basis, and MP2 in that and a quadruple-zeta one, in PySCF (8 atoms): 39 s on 4 vCPUs (AMD EPYC)."]}